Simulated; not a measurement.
{"series": "The slip by 1/2[1 -1 1] on (1 1 0) in bcc Mo, by biaxial strain", "what_changes": "the biaxial strain", "about": "These values are gathered from the members' own records, and the series may have further members that aren't given here. A pair of members is compared in the methods that have both. The methods disagree on it if two put it in opposite orders, each by more than any stated margin, and it's otherwise too close to tell if one is within that margin. Signs are counted likewise. A percentage is null where the mean size is within the margin. Agreement between methods doesn't show that they're right.", "quantities": [{"quantity": "the highest energy on the straight path, in mJ/m²", "methods_and_checks": [{"for": ["−2% of biaxial strain", "+2% of biaxial strain"], "about": "r²SCAN relaxed a member in the DFT code, with plane waves and PAW, and any other functional is a single point on that structure, scaled to its own volume but for HSE06 and TASK. The strain lies in the fault's plane, and the crystal is free along the normal. The energy of slip hasn't been checked against measurements. The effect of strain or of carriers hasn't been checked against measurements."}, {"for": ["none"], "about": "r²SCAN relaxed a member in the DFT code, with plane waves and PAW, and any other functional is a single point on that structure, scaled to its own volume but for HSE06 and TASK. The energy of slip hasn't been checked against measurements."}], "members": [{"member": "−2% of biaxial strain", "r2SCAN": 1481.0, "PBEsol": 1412.0, "RPBE": 1310.0, "LDA": 1410.0}, {"member": "none", "r2SCAN": 1555.0, "PBEsol": 1489.0, "RPBE": 1373.0, "LDA": 1493.0}, {"member": "+2% of biaxial strain", "r2SCAN": 1576.0, "PBEsol": 1510.0, "RPBE": 1388.0, "LDA": 1518.0}], "agreement": {"margin": 5.0, "all methods": {"on_each_member's_sign": {"agree": 3, "disagree": 0}, "on_each_pair's_order": {"agree": 3, "disagree": 0}}, "PBEsol against r2SCAN": {"on_each_member's_sign": {"agree": 3, "disagree": 0}, "on_each_pair's_order": {"agree": 3, "disagree": 0}, "mean_difference": -67.0, "mean_absolute_difference_as_percent_of_the_mean_size": 4.4, "mean_absolute_difference_in_changes_between_members_as_percent_of_their_mean_size": 3.2}, "RPBE against r2SCAN": {"on_each_member's_sign": {"agree": 3, "disagree": 0}, "on_each_pair's_order": {"agree": 3, "disagree": 0}, "mean_difference": -180.0, "mean_absolute_difference_as_percent_of_the_mean_size": 11.7, "mean_absolute_difference_in_changes_between_members_as_percent_of_their_mean_size": 17.9}, "LDA against r2SCAN": {"on_each_member's_sign": {"agree": 3, "disagree": 0}, "on_each_pair's_order": {"agree": 3, "disagree": 0}, "mean_difference": -63.7, "mean_absolute_difference_as_percent_of_the_mean_size": 4.1, "mean_absolute_difference_in_changes_between_members_as_percent_of_their_mean_size": 13.7}}}]}